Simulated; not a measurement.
{"property": "cleavage", "host": "Ru", "plane": [0, 0, 1], "guest": "Sb", "site": "Ru", "cells": 4, "method": "r²SCAN in VASP 6.6.1 (a patched build), with plane waves and PAW.", "no_result": "The electrons didn't converge as the cut was opened.", "run_times": ["r²SCAN relaxation of the crystal, in VASP (2 atoms): 491 s on 16 vCPUs (AMD EPYC).", "a search of cuts and their faces on the learned potential PET-MAD (8 atoms): 147 s on 16 vCPUs (AMD EPYC).", "r²SCAN relaxation of a slab, in VASP (8 atoms): 353 s on 16 vCPUs (AMD EPYC).", "r²SCAN trial of moments, in VASP (8 atoms): 485 s on 16 vCPUs (AMD EPYC).", "r²SCAN relaxation of a slab, from a shake, in VASP (8 atoms): 817 s on 16 vCPUs (AMD EPYC).", "a search of faces in a wider cell on the learned potential PET-MAD (32 atoms): 318 s on 16 vCPUs (AMD EPYC).", "r²SCAN relaxation of a slab, in VASP, 2 runs (32 atoms): 569 to 2,704 s each on 32 vCPUs (AMD EPYC).", "r²SCAN trial of moments, in VASP (32 atoms): 3,075 s on 32 vCPUs (AMD EPYC).", "r²SCAN relaxation of a slab, from a shake, in VASP (32 atoms): 7,187 s on 32 vCPUs (AMD EPYC).", "a search of a guest's sites on the learned potential PET-MAD (32 atoms): 98 s on 16 vCPUs (AMD EPYC).", "r²SCAN single point of the closed cell, in VASP, 3 runs (32 atoms): 388 to 1,229 s each on 32 vCPUs (AMD EPYC, Intel Xeon).", "r²SCAN single point of a slab, in VASP, 4 runs (32 atoms): 1,122 to 3,845 s each on 32 vCPUs (AMD EPYC, Intel Xeon).", "r²SCAN single point of a partly opened cut, in VASP, 10 runs (32 atoms): 675 to 35,495 s each on 32 vCPUs (AMD EPYC, Intel Xeon).", "PBEsol relaxation of the crystal, in VASP (2 atoms): 73 s on 16 vCPUs (AMD EPYC).", "PBEsol single point of the closed cell, in VASP (32 atoms): 603 s on 32 vCPUs (AMD EPYC).", "PBEsol single point of a slab, in VASP, 2 runs (32 atoms): 513 to 552 s each on 32 vCPUs (AMD EPYC).", "PBEsol single point of a partly opened cut, in VASP (32 atoms): 635 s on 32 vCPUs (AMD EPYC).", "RPBE relaxation of the crystal, in VASP (2 atoms): 80 s on 16 vCPUs (AMD EPYC).", "RPBE single point of the closed cell, in VASP (32 atoms): 591 s on 32 vCPUs (AMD EPYC).", "RPBE single point of a slab, in VASP, 2 runs (32 atoms): 513 to 580 s each on 32 vCPUs (AMD EPYC).", "RPBE single point of a partly opened cut, in VASP (32 atoms): 788 s on 32 vCPUs (AMD EPYC).", "r²SCAN+rVV10 single point of the closed cell, in VASP (32 atoms): 766 s on 32 vCPUs (AMD EPYC).", "r²SCAN+rVV10 single point of a slab, in VASP, 2 runs (32 atoms): 769 to 954 s each on 32 vCPUs (AMD EPYC).", "r²SCAN+rVV10 single point of a partly opened cut, in VASP (32 atoms): 1,291 s on 32 vCPUs (Intel Xeon).", "r²SCAN relaxation of the crystal with its guest, in VASP (32 atoms): 1,638 s on 32 vCPUs (Intel Xeon).", "a single point, in VASP, with no result as it passed its time limit, 3 runs: 36,004 s each on 32 vCPUs (AMD EPYC, Intel Xeon)."]}